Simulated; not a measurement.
{"formula": "NaCa3RhO6", "space_group": "R-3c", "property": "Bader charges", "method": {"name": "r²SCAN, with Bader's analysis of the density", "program": "our DFT code", "known_error": "In our tests on over 100 crystals, our DFT code's and VASP's mean charges of an element differed by 0.01 e in the median, and by about 0.3 e at most, in perchlorates, where our DFT code's match a calculation with all the electrons."}, "notes": ["Sites are numbered by element in the order of the structure's list, and are given only where an element's atoms differ by 0.05 e or more.", "A range is over the atoms of one site, which the magnetic order or its distortion makes unlike.", "A Bader charge is not an oxidation state: in a salt it's usually smaller, and in an alloy it also counts how the atoms share the space.", "Our own script averages the atoms' charges, and gives any maximum of the density on a bond between two like atoms of a non-metal or metalloid to those atoms.", "The remaining notes are on the crystal's structure and ground state.", "r²SCAN can choose the wrong magnetic order, or give one to a crystal that really has none."], "caution": "The crystal's structure or ground state is in some doubt; see the notes after the results.", "structure": {"cell": {"a": 9.174, "c": 11.124}, "sites": [["Na", "6a", 0, 0, 0.25], ["Ca", "18e", 0.3586, 0, 0.25], ["Rh", "6b", 0, 0, 0], ["O", "36f", 0.0304, 0.1898, 0.3997]], "relaxed_in": "r²SCAN", "starting_structure": "a guess, made by putting other elements into another crystal's structure, and relaxing or resizing it with learned potentials"}, "values": {"mean_charges_e": {"Na": 0.85, "Ca": 1.59, "Rh": 1.72, "O": -1.22}, "charges_of_unlike_sites_e": {"O": {"from": -1.25, "to": -1.18}}, "mean_basin_volumes_Å3": {"Na": 7.5, "Ca": 11.6, "Rh": 9.8, "O": 13.8}}, "ground_state": {"method": "r²SCAN", "program": "our DFT code", "energy_above_hull_meV_per_atom": 0, "magnetic_order": "antiferromagnetic"}, "notes_on_the_results": {"notes": ["The remaining notes are on the crystal's structure and ground state.", "In its magnetic order, a distortion strains the crystal by up to 1.0% and shifts atoms by up to 0.05 Å, which is averaged out in the structure that is given.", "Without a U, the gap in r²SCAN of a compound with moments on an open d shell can be several times too narrow.", "The ground state leaves out spin–orbit coupling, which is strong on Rh, and can change or remove the moments, and with them the order and any gap."]}, "run_times": {"this_property": ["Our DFT code, r²SCAN single point with Bader charges (44 atoms, 250 k-points, spin-polarised): 4.1 min on 16 vCPUs (Intel Xeon)."]}}